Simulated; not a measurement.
{"series": "Adsorption of the hydrogen halides on bare anatase TiO₂(001)", "what_changes": "the halogen", "about": "These values are gathered from the members' own records, and the series may have further members that aren't given here. A pair of members is compared in the methods that have both. The methods disagree on it if two put it in opposite orders, each by more than any stated margin, and it's otherwise too close to tell if one is within that margin. Signs are counted likewise. A percentage is null where the mean size is within the margin. Agreement between methods doesn't show that they're right.", "quantities": [{"quantity": "adsorption energy, in eV", "methods_and_checks": ["Plane-wave PAW DFT, with one adsorbate in a periodic slab's cell. A learned potential proposed the poses, r²SCAN+rVV10 relaxed the best, and the other functionals took its lowest structure, which they relaxed again on metals and left as it was elsewhere, so another form may be lower in them. Each value is for the lowest structure found in which the adsorbate stays whole, counted from the clean slab and the free adsorbate, and is negative for binding. A member that reacted in every start, or in effect in its lowest structure, is missing. Reactions weren't searched for and no barrier was calculated, so a member with no remark on a lower product may be only metastable too. Members can also differ in their cell, as each one's coverage shows, and unlike surfaces in their slab's thickness and in how fully they're ended."], "members": [{"member": "HCl", "note": "0.8 per nm²; Cl bonded to the surface's Ti at 2.62 Å, with 1 Ti–O bond of the slab opened; counted from a metastable form of the clean slab; the search also met a lower product of a reaction, at -2.29 eV in r²SCAN+rVV10; its class is unchecked against measurements", "r²SCAN+rVV10": -0.43, "rev-vdW-DF2": -0.36, "RPBE-D3": -0.34, "HSE06-D3": -0.55, "ωB97M-V": -0.45}, {"member": "HBr", "note": "0.8 per nm²; Br bonded to the surface's Ti at 2.74 Å, with 1 Ti–O bond of the slab opened; counted from a metastable form of the clean slab; the search also met a lower product of a reaction, at -2.28 eV in r²SCAN+rVV10; its class is unchecked against measurements", "r²SCAN+rVV10": -0.52, "rev-vdW-DF2": -0.45, "RPBE-D3": -0.44, "HSE06-D3": -0.69, "ωB97M-V": -0.52}], "agreement": {"margin": 0.05, "all methods": {"on_each_member's_sign": {"agree": 2, "disagree": 0}, "on_each_pair's_order": {"agree": 1, "disagree": 0}}, "rev-vdW-DF2 against r²SCAN+rVV10": {"on_each_member's_sign": {"agree": 2, "disagree": 0}, "on_each_pair's_order": {"agree": 1, "disagree": 0}, "mean_difference": 0.07, "mean_absolute_difference_as_percent_of_the_mean_size": 14.7, "mean_absolute_difference_in_changes_between_members_as_percent_of_their_mean_size": 0.0}, "RPBE-D3 against r²SCAN+rVV10": {"on_each_member's_sign": {"agree": 2, "disagree": 0}, "on_each_pair's_order": {"agree": 1, "disagree": 0}, "mean_difference": 0.085, "mean_absolute_difference_as_percent_of_the_mean_size": 17.9, "mean_absolute_difference_in_changes_between_members_as_percent_of_their_mean_size": 11.1}, "HSE06-D3 against r²SCAN+rVV10": {"on_each_member's_sign": {"agree": 2, "disagree": 0}, "on_each_pair's_order": {"agree": 1, "disagree": 0}, "mean_difference": -0.145, "mean_absolute_difference_as_percent_of_the_mean_size": 30.5, "mean_absolute_difference_in_changes_between_members_as_percent_of_their_mean_size": 55.6}, "ωB97M-V against r²SCAN+rVV10": {"on_each_member's_sign": {"agree": 2, "disagree": 0}, "on_each_pair's_order": {"agree": 1, "disagree": 0}, "mean_difference": -0.01, "mean_absolute_difference_as_percent_of_the_mean_size": 2.1, "mean_absolute_difference_in_changes_between_members_as_percent_of_their_mean_size": 22.2}}}]}